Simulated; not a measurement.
{"formula": "Ge(SO3)2", "space_group": "P2_1/c", "property": "effective masses", "method": {"name": "r²SCAN without spin–orbit coupling or phonons, as the bare bands' conductivity masses, averaged over each edge's carriers at 300 K", "program": "The DFT code and BoltzTraP2 26.3.1", "known_error": "We have no test on bands as narrow as its holes', whose masses depend strongly on the functional, and whose real carriers often hop as small polarons, while in our tests the electrons' masses of 12 semiconductors were 8% off HSE06's."}, "notes": ["A carrier's mass is the harmonic mean over directions.", "The distance to the next band is the least at one k-point, among the states within 0.1 eV of the edge.", "Coordinates of k are in the reciprocal axes of the conventional cell.", "The remaining notes are on the crystal's structure and ground state.", "The gap in r²SCAN is typically 20 to 30% too narrow, by our tests."], "values": {"electron_mass_mₑ": 0.65, "electron_masses_by_direction_mₑ": {"at 13° from [10−1]": 0.54, "at 23° from [101]": 0.7, "along b": 0.75}, "electron_density_of_states_mass_mₑ": 0.65, "effective_density_of_conduction_states_at_300_K_per_cm3": 1.3e+19, "conduction_bottom_at": "Γ", "distance_to_the_next_conduction_band_eV": 1.72, "hole_mass_mₑ": 9.2, "hole_masses_by_direction_mₑ": {"at 11° from c": 5.1, "along b": 9.9, "at 11° from the normal to the bc plane": 32}, "hole_density_of_states_mass_mₑ": 18, "effective_density_of_valence_states_at_300_K_per_cm3": 1.9e+21, "valence_top_at": "near k = (0, 0.28, 0)", "distance_to_the_next_valence_band_eV": 0.0}, "structure": {"cell": {"a": 4.907, "b": 6.643, "c": 8.67, "beta": 123.88}, "sites": [["Ge", "2a", 0, 0, 0], ["S", "4e", 0.32, 0.1866, 0.8086], ["O", "4e", 0.206, 0.0934, 0.2457], ["O", "4e", 0.2771, 0.1717, 0.9733], ["O", "4e", 0.3035, 0.7152, 0.5857]], "relaxed_in": "r²SCAN", "starting_structure": "a guess, made by putting other elements into another crystal's structure, and relaxing or resizing it with learned potentials"}, "ground_state": {"method": "r²SCAN", "program": "dft", "energy_above_hull_meV_per_atom": 32, "magnetic_order": "none"}, "run_times": {"this_property": ["r²SCAN single point with band energies, 5 runs (18 atoms, 48 k-points): from 10 s (bands at 77 k-points) to 14 s (bands at 320 k-points) on 16 vCPUs (AMD EPYC), summing to 63 s.", "BoltzTraP2, band interpolation and Boltzmann transport (18 atoms, 5 bands, 574 irreducible k-points): 10 s on 4 vCPUs (Intel Xeon).", "Together these used 17 vCPU-minutes."]}}